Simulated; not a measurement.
{"property": "how strain changes a point defect's energies", "host": "wurtzite AlN", "formula": "AlN", "defect": "Ca on a site of Al paired with Li on a site of Al", "symbol": "Ca_Al–Li_Al", "method": "Plane-wave PAW DFT, in a supercell of 300 sites with one k-point at Γ, Gaussian smearing of 0.01 eV and no symmetry, at 0 K and without vibrations, dispersion or spin–orbit coupling. Each charge starts from its own lowest site, structure and spin, which a search of many sites, rebonded shapes and random moves had found in r²SCAN and HSE06, without strain and with an older build. HSE06 relaxed the atoms to 0.005 eV/Å without strain, and to 0.01 at each strain of the series. DD-r²SCAN and r²SCAN each moved the atoms again, without strain. Each method has its own lattice and elastic constants, and its cutoff's middle is 510 eV in HSE06, 570 eV in DD-r²SCAN and 570 eV in r²SCAN. DD-r²SCAN is a dielectric-dependent global hybrid on r²SCAN, whose 23.6% of exact exchange is the inverse of r²SCAN's optical permittivity. G₀W₀ gives only the slope of the host's gap, on r²SCAN's orbitals and lattice and among 6×6×2 k-points, and warned that its gap or screening isn't converged. Each relaxed cell was searched for lower electronic states, with an open shell's net spin held. A strained one starts from the unstrained structure and magnetic order, so another form may come lower under strain. Dipoles come from the stress less the perfect supercell's, averaged over the defect's own symmetry. Charged formation energies have Kumagai and Oba's correction, with r²SCAN's static permittivity and its slope in the strain. Their dipoles take the band edge's own slope, in place of the program's estimated offset.", "known_error": "Against measurements, and as a share of their mean size, HSE06 missed the volumes of 12 dopants in Si, Ge, GaAs and diamond by 20% on average, the pressure shifts of 16 levels in Si, Ge, GaAs and InP by 19%, and the traceless dipoles of 6 defects in Si and diamond by 26%, with every clear sign right. Most of those levels' shifts are largely the band's own. No other host was checked, and so no oxide or nitride.", "definitions": "Strain and stress are positive in tension. The conventional cell's a lies along x and its b in the plane of x and y, and tensors are listed as xx, yy, zz, yz, xz and xy. The elastic dipole is minus the formation energy's slope in the strain, with the atoms' chemical potentials fixed. The relaxation volume is that energy's slope in the pressure, where 1 Å³ is 6.24 meV/GPa. It's the crystal's change of volume at a fixed number of sites. An atom's listed neighbours are only its nearest, and may leave out bonds that are over about a tenth longer. A charged defect's values depend on where its electrons go, and have the Fermi level tied to the valence band's top unless they name the conduction band. Where a strain splits either edge, dipoles and slopes take its mean, while the series takes the highest valence state and the lowest conduction one. Under biaxial strain the crystal is a film on the named plane with a free face, and under uniaxial stress a bar along the named direction with free sides, both by linear elasticity. Slopes are for the printed orientation under each equivalent plane or direction. The series takes at each sign the one that lowers the energy most, as if the defect could turn. Each charge is oriented and turned by itself, so the difference of two charges' printed slopes needn't be a level's. The values hold only for the printed form and its copies under the host's symmetry. Any form on an unlike site or along an unlike bond (basal instead of along c, or the reverse) wasn't strained, though it can lie close in energy and have slopes of the other sign.", "notes": ["At the charge -3: In the search this pair lay above its separated parts at every Fermi level, so it isn't bound, and would last only while they can't move.", "By the search it can also take the charge +1 and +2, at which it wasn't strained."], "host_crystal": {"space_group": "P6_3mc", "a_b_c_Å": {"HSE06": [3.105, 3.105, 4.968], "DD-r²SCAN": [3.094, 3.094, 4.951], "r²SCAN": [3.107, 3.107, 4.979]}, "volume_per_atom_Å3": {"HSE06": 10.37, "DD-r²SCAN": 10.26, "r²SCAN": 10.41}, "bulk_modulus_GPa": {"HSE06": 212, "DD-r²SCAN": 220, "r²SCAN": 210}, "elastic_constants_in_HSE06_GPa": {"C11": 406, "C12": 140, "C13": 110, "C33": 381, "C44": 123, "C66": 133}, "band_gap_eV": {"HSE06": 5.62, "DD-r²SCAN": 6.79, "r²SCAN": 4.91}, "gap_under_pressure_meV_per_GPa": {"HSE06": 43.7, "DD-r²SCAN": 43.8, "r²SCAN": 42.1, "G₀W₀": 47.5}, "dipole_to_add_per_unit_charge_for_the_conduction_band_in_HSE06_eV": [12.2, 12.2, 4.4, 0.0, 0.0, 0.0]}, "states": [{"charge": 0, "net_spin_μB": 1, "structure_in_HSE06": {"point_group_within_0.04_Å": "1", "in_words": "One Ca has 3 N at 2.20 to 2.26 Å, 1 N at 2.47 Å, 1 Li at 2.95 Å and 6 Al at 3.00 to 3.14 Å, and lies 0.40 Å from a site of Al, which in the perfect crystal has 4 neighbours at a mean 1.89 Å. One Li has 4 N at 1.87 to 2.04 Å, and lies 0.39 Å from a site of Al, which in the perfect crystal has 4 neighbours at a mean 1.89 Å. One N lies between the sites, with 1 N at 1.39 Å, 2 Al at 1.95 to 1.96 Å and 1 Li at 1.96 Å. A site of N, which in the perfect crystal has 4 neighbours at a mean 1.89 Å, is empty, with 1 Li at 2.00 Å, 2 Al at 2.03 to 2.05 Å and 1 Al at 2.21 Å from its middle. A site of N, which in the perfect crystal has 4 neighbours at a mean 1.89 Å, is empty, with 1 Ca at 1.50 Å, 2 Al at 2.06 to 2.12 Å and 1 Li at 2.23 Å from its middle. In all, the count of empty sites is 2, and that of guests and atoms off their own sites 4. The host's other largest moves are Al by 0.33 Å. The largest moments, in μB, are 0.37 on N and 0.36 on N.", "nearest_atoms_Å": ["Li 1.14 -0.02 0.68", "N -0.60 -0.06 -0.38", "Ca -0.66 2.30 0.34", "N 0.08 -1.27 -0.39", "N 2.48 0.96 -0.17", "N 0.81 -0.01 2.53", "Al -0.92 -2.70 0.49", "Al 0.75 -1.73 -2.17", "Al -2.39 -0.23 0.50", "Al -0.69 0.74 -2.23", "N 1.00 3.65 -0.18", "Al 2.64 -2.84 0.58", "N -2.43 3.61 -0.16", "N -0.75 2.63 2.57", "Al 2.44 2.69 0.46", "Al -0.73 0.85 3.05", "Al 0.87 3.58 -2.02", "Al -2.32 3.56 -2.00"]}, "Bader_charges_and_volumes_in_HSE06": "Ca +1.46 e and 11.7 Å³; Li +0.86 e and 2.8 Å³; N -1.27 e and 14.2 Å³; the perfect host's Al +2.48 e and 3.7 Å³; the perfect host's N -2.48 e and 17.0 Å³", "elastic_dipole_eV": {"HSE06": [21.8, 13.9, 19.3, 1.2, 0.2, 8.5], "DD-r²SCAN": [22.3, 14.4, 19.9, 1.3, 0.1, 9.0], "r²SCAN": [21.4, 13.7, 19.1, 1.2, 0.0, 8.7]}, "relaxation_volume_Å3": {"HSE06": 13.9, "DD-r²SCAN": 13.7, "r²SCAN": 13.8}, "slopes_of_the_formation_energy": {"meV_per_%_of_biaxial_strain": {"(0 0 1)": {"HSE06": -246, "DD-r²SCAN": -254, "r²SCAN": -245}}, "meV_per_%_of_strain_under_uniaxial_stress": {"[1 0 0]": {"HSE06": -138, "DD-r²SCAN": -141, "r²SCAN": -137}, "[1 1 0]": {"HSE06": -157, "DD-r²SCAN": -165, "r²SCAN": -159}, "[0 1 0]": {"HSE06": 34, "DD-r²SCAN": 35, "r²SCAN": 34}}}}, {"charge": -2, "net_spin_μB": 1, "structure_in_HSE06": {"point_group_within_0.04_Å": "m", "in_words": "One Li has 4 N at 1.98 to 2.07 Å, and lies 0.15 Å from a site of Al, which in the perfect crystal has 4 neighbours at a mean 1.89 Å. One Ca has 4 N at 2.16 to 2.31 Å, 1 Li at 2.93 Å and 2 Al at 2.96 Å, and lies 0.28 Å from a site of Al, which in the perfect crystal has 4 neighbours at a mean 1.89 Å. The host's other largest moves are N by 0.45 Å, N by 0.32 Å and N by 0.32 Å. The largest moments, in μB, are 0.68 on N.", "nearest_atoms_Å": ["Ca 0.75 0.43 1.18", "Li -0.75 -0.43 -1.18", "N -0.72 -2.35 -1.67", "N -2.40 0.55 -1.67", "N 0.97 0.56 -1.57", "N -1.10 -0.64 0.85", "N 2.65 -0.56 0.76", "N 0.84 2.58 0.76", "N 0.82 0.47 3.49", "Al 2.46 -0.43 -1.08", "Al 0.86 2.34 -1.08"]}, "Bader_charges_and_volumes_in_HSE06": "Li +0.86 e and 2.8 Å³; Ca +1.44 e and 11.1 Å³", "elastic_dipole_eV": {"HSE06": [31.6, 31.3, 1.5, -0.8, -1.5, 0.2], "DD-r²SCAN": [32.6, 32.3, 1.8, -0.8, -1.5, 0.2], "r²SCAN": [31.1, 30.8, 0.6, -0.8, -1.4, 0.3]}, "relaxation_volume_Å3": {"HSE06": 15.3, "DD-r²SCAN": 15.2, "r²SCAN": 14.9}, "relaxation_volume_with_the_Fermi_level_at_the_conduction_band_Å3": {"HSE06": 1.3, "DD-r²SCAN": 1.2, "r²SCAN": 1.4}, "slopes_of_the_formation_energy": {"meV_per_%_of_biaxial_strain": {"(0 0 1)": {"HSE06": -620, "DD-r²SCAN": -639, "r²SCAN": -615}}, "meV_per_%_of_strain_under_uniaxial_stress": {"[1 0 0], [1 1 0]": {"HSE06": -222, "DD-r²SCAN": -229, "r²SCAN": -221}, "[0 1 0]": {"HSE06": -217, "DD-r²SCAN": -224, "r²SCAN": -215}}}}, {"charge": -3, "net_spin_μB": 0, "structure_in_HSE06": {"point_group_within_0.1_Å": "m", "in_words": "One Li has 4 N at 2.00 to 2.03 Å, and lies on a site of Al, which in the perfect crystal has 4 neighbours at a mean 1.89 Å. One Ca has 4 N at 2.20 to 2.25 Å, 1 Li at 2.94 Å and 6 Al at 3.03 to 3.15 Å, and lies 0.26 Å from a site of Al, which in the perfect crystal has 4 neighbours at a mean 1.89 Å. The host's other largest moves are N by 0.57 Å, Al by 0.35 Å and N by 0.35 Å.", "nearest_atoms_Å": ["Ca 0.00 -0.87 -1.18", "Li 0.00 0.87 1.18", "N 0.00 -1.12 1.05", "N 0.00 0.85 3.20", "N 1.66 1.76 0.43", "N -1.66 1.76 0.43", "N 0.00 1.12 -2.12", "N 1.74 -1.99 -2.06", "N -1.74 -1.99 -2.06", "Al 0.00 -0.99 3.21", "Al 1.59 -1.93 1.17", "Al -1.59 -1.93 1.17", "Al 1.56 1.77 -1.41", "Al -1.56 1.77 -1.41", "Al 3.14 -1.01 -1.42", "Al -3.14 -1.01 -1.42"]}, "Bader_charges_and_volumes_in_HSE06": "Li +0.86 e and 2.8 Å³; Ca +1.45 e and 11.4 Å³", "elastic_dipole_eV": {"HSE06": [36.4, 36.1, -2.9, -2.9, 0.0, 0.0], "DD-r²SCAN": [37.5, 37.3, -2.7, -3.1, 0.0, 0.0], "r²SCAN": [35.8, 35.5, -3.7, -2.9, 0.0, 0.0]}, "relaxation_volume_Å3": {"HSE06": 16.2, "DD-r²SCAN": 16.2, "r²SCAN": 15.9}, "relaxation_volume_with_the_Fermi_level_at_the_conduction_band_Å3": {"HSE06": -4.7, "DD-r²SCAN": -4.9, "r²SCAN": -4.3}, "slopes_of_the_formation_energy": {"meV_per_%_of_biaxial_strain": {"(0 0 1)": {"HSE06": -742, "DD-r²SCAN": -763, "r²SCAN": -733}}, "meV_per_%_of_strain_under_uniaxial_stress": {"[1 0 0]": {"HSE06": -265, "DD-r²SCAN": -273, "r²SCAN": -263}, "[1 1 0], [0 1 0]": {"HSE06": -262, "DD-r²SCAN": -271, "r²SCAN": -261}}}}], "levels": [{"transition": "(0/-2)", "notes": ["These charges' lowest forms are different centres, on unlike sites, along unlike axes or with their parts exchanged. So this level and its shifts hold only if the defect can move from one to the other."], "above_the_valence_band_eV": {"HSE06": 1.67, "DD-r²SCAN": 2.0, "r²SCAN": 0.97}, "growth_of_its_distance_from_the_valence_band_meV_per_GPa": {"HSE06": 4, "DD-r²SCAN": 5, "r²SCAN": 3}, "growth_of_its_distance_from_the_conduction_band_meV_per_GPa": {"HSE06": 39, "DD-r²SCAN": 39, "r²SCAN": 39}}, {"transition": "(-2/-3)", "notes": ["These charges' lowest forms are different centres, on unlike sites, along unlike axes or with their parts exchanged. So this level and its shifts hold only if the defect can move from one to the other."], "above_the_valence_band_eV": {"HSE06": 2.62, "DD-r²SCAN": 3.23, "r²SCAN": 2.15}, "growth_of_its_distance_from_the_valence_band_meV_per_GPa": {"HSE06": 6, "DD-r²SCAN": 6, "r²SCAN": 6}, "growth_of_its_distance_from_the_conduction_band_meV_per_GPa": {"HSE06": 38, "DD-r²SCAN": 38, "r²SCAN": 36}}], "agreement_of_the_methods": "Each of the defect's volumes and slopes has 3 methods. Of the 19 that aren't close to zero, they agree on every sign, and their range is a median 4% of the largest size. They agree on the order of the charges' volumes.", "series_in_HSE06": {"hydrostatic_pressure": {"volume_change_%": [-1.5, 0.0, 1.5], "pressure_GPa": [3.27, 0.0, -3.08], "band_gap_eV": [5.761, 5.623, 5.485], "charge_0": {"change_in_formation_energy_meV": [272, 0, -280], "mean_distance_from_Ca_to_its_3_nearest_N_Å": [2.228, 2.239, 2.25], "mean_distance_from_Li_to_its_4_nearest_N_Å": [1.921, 1.938, 1.954]}, "charge_-2": {"change_in_formation_energy_meV": [299, 0, -304], "mean_distance_from_Li_to_its_4_nearest_N_Å": [1.994, 2.014, 2.034], "mean_distance_from_Ca_to_its_4_nearest_N_Å": [2.202, 2.213, 2.224]}, "charge_-3": {"change_in_formation_energy_meV": [314, 0, -322], "mean_distance_from_Li_to_its_4_nearest_N_Å": [2.0, 2.017, 2.034], "mean_distance_from_Ca_to_its_4_nearest_N_Å": [2.225, 2.237, 2.249]}, "(0/-2)_between_different_centres_above_the_valence_band_eV": [1.68, 1.666, 1.654], "(-2/-3)_between_different_centres_above_the_valence_band_eV": [2.639, 2.624, 2.606]}, "biaxial_strain_on_(0 0 1)": {"strain_%": [-2.0, -1.0, 0.0, 1.0, 2.0], "stress_GPa": [-10.51, -5.05, 0.0, 4.65, 8.92], "volume_change_per_unit_strain": 1.42, "band_gap_eV": [6.014, 5.84, 5.623, 5.405, 5.189], "rise_of_the_valence_top_beyond_its_mean_slope_meV": [28, -2, 0, -4, -15], "charge_0": {"change_in_formation_energy_meV": [403, 225, 0, -265, -566], "mean_distance_from_Ca_to_its_3_nearest_N_Å": [2.217, 2.228, 2.239, 2.251, 2.263], "mean_distance_from_Li_to_its_4_nearest_N_Å": [1.913, 1.925, 1.938, 1.951, 1.964]}, "charge_-2": {"change_in_formation_energy_meV": [1128, 611, 0, -626, -1265], "mean_distance_from_Li_to_its_4_nearest_N_Å": [1.969, 1.991, 2.014, 2.039, 2.067], "mean_distance_from_Ca_to_its_4_nearest_N_Å": [2.182, 2.197, 2.213, 2.23, 2.247]}, "charge_-3": {"change_in_formation_energy_meV": [1329, 732, 0, -745, -1497], "mean_distance_from_Li_to_its_4_nearest_N_Å": [1.975, 1.995, 2.017, 2.039, 2.063], "mean_distance_from_Ca_to_its_4_nearest_N_Å": [2.222, 2.228, 2.237, 2.246, 2.257]}, "(0/-2)_between_different_centres_above_the_valence_band_eV": [2.029, 1.859, 1.666, 1.486, 1.317], "(-2/-3)_between_different_centres_above_the_valence_band_eV": [2.825, 2.745, 2.624, 2.505, 2.392]}, "uniaxial_stress_along_[1 0 0]_unless_another_is_named": {"strain_%": [-1.0, 0.0, 1.0], "stress_GPa": [-3.53, 0.0, 3.35], "volume_change_per_unit_strain": 0.51, "band_gap_eV": [5.698, 5.623, 5.544], "charge_0": {"direction": ["[0 1 0]", null, "[1 1 0]"], "change_in_formation_energy_meV": [-42, 0, -164], "mean_distance_from_Ca_to_its_3_nearest_N_Å": [2.236, 2.239, 2.246], "mean_distance_from_Li_to_its_4_nearest_N_Å": [1.938, 1.938, 1.944]}, "charge_-2": {"direction": ["[0 1 0]", null, "[1 0 0]"], "change_in_formation_energy_meV": [210, 0, -228], "mean_distance_from_Li_to_its_4_nearest_N_Å": [2.004, 2.014, 2.022], "mean_distance_from_Ca_to_its_4_nearest_N_Å": [2.208, 2.213, 2.219]}, "charge_-3": {"direction": ["[1 1 0]", null, "[1 0 0]"], "change_in_formation_energy_meV": [255, 0, -271], "mean_distance_from_Li_to_its_4_nearest_N_Å": [2.009, 2.017, 2.026], "mean_distance_from_Ca_to_its_4_nearest_N_Å": [2.234, 2.237, 2.24]}, "(0/-2)_between_different_centres_above_the_valence_band_eV": [1.792, 1.666, 1.634], "(-2/-3)_between_different_centres_above_the_valence_band_eV": [2.669, 2.624, 2.581]}}, "run_times": ["HSE06 relaxation and search for lower states of the perfect supercell, in the DFT code (300 atoms): 30 s on one H100.", "HSE06 relaxation and search for lower states, in the DFT code, 3 runs (300 atoms): 36 to 47 s each on one H100.", "HSE06 relaxations and searches for lower states under strain of the perfect supercell, in the DFT code, 5 runs (300 atoms): 50 to 97 s each on one H200.", "HSE06 relaxations and searches for lower states under strain, in the DFT code, 3 runs (300 atoms): 210 to 259 s each on one H100.", "DD-r²SCAN relaxation and search for lower states of the perfect supercell, in the DFT code (300 atoms): 43 s on one H200.", "DD-r²SCAN relaxation and search for lower states, in the DFT code, 3 runs (300 atoms): 43 to 56 s each on one H100.", "r²SCAN relaxation and search for lower states of the perfect supercell, in the DFT code (300 atoms): 66 s on 16 vCPUs (AMD EPYC).", "r²SCAN relaxation and search for lower states, in the DFT code, 3 runs (300 atoms): 153 to 227 s each on 16 vCPUs (AMD EPYC 9755)."]}